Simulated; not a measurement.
{"material": "Fm-3m YSb(100) on R-3m NiBr₂(0001)", "family": "metals on semiconductors and insulators", "design": {"substrate": "NiBr2", "film": "YSb", "fit": 1}, "method": "One abrupt interface between two stoichiometric slabs in vacuum, at 0 K, with the film strained to the substrate. Indices are on the axes of each space group's standard setting. Each crystal was relaxed beforehand in r²SCAN+rVV10 in VASP. The learned potential PET-MAD ranked its faces and endings, and with D3 chose the arrangement, and but for magnetic metals and some other magnets set the film's thinning and inner displacements and each slab's far face, which DFT holds as they are. r²SCAN+rVV10 in our DFT code (PAW, 480 eV, dipole correction) relaxed up to 6 Å on each side of the interface, and the same atoms of each slab alone, for up to three pairs of endings. The values are those of the pair with the highest work of separation less the cost of its two cuts, which is the potential's less what the bare slabs gain in DFT. Band edges are those of the unstrained bulk crystals in HSE06, plus any spin–orbit shift from r²SCAN in VASP, lined up by the atoms' potentials in each slab's middle, and followed to the interface along any field there.", "check_against_measurements": {"summary": "The barriers were compared with published measurements on 249 pairs, whatever face was measured and with a pair's two barriers related by its measured gap, and were 0.45 eV off for electrons and 0.53 for holes (root mean square), with the largest misses on wide gaps. Their differences between two substrates under one metal beat predicting none, though for electrons only narrowly without the gaps of over 5 eV, but those between two metals on one substrate didn't: they were 0.44 eV off against 0.38, though 70% of those measured at 0.2 eV or more had the right sign. The works were compared with those of 62 pairs, mostly from liquid drops on ceramics or glass and then raised by 28% (the median by which the solid metals' calculated surface energies exceed their liquids' measured surface tensions), and were 0.76 J/m² too high on average, most of all on nitrides, SiC and diamond, and their differences were worse than predicting none (1.04 against 0.54 J/m²). The dipole is unchecked. Where two metals' barriers were calculated to differ by 0.65 eV or more, the measured difference was typically a third of that, so a ranking of metals is the calculation's, and may not hold in real contacts. The 25 electron barriers that were calculated at 0.6 eV or less, with 1.5 eV or more for holes, were 0.5 eV too low on average. About a fifth of the library was added after this comparison: most of its magnets, ordered alloys and semimetals, every crystal of over 24 atoms, and those with Pr, Nd or a noble gas. Eleven electron barriers with those metals, seven of them Cr's, were then 0.77 eV off, or 0.43 without Cr on BN, which was 2.2 eV too low. Three more were stopped unfinished.", "properties": {"electron barrier": {"bar": "missed, with an error in a change of substrate of 0.63 eV, against a bar of 0.40 and 1.31 for predicting no change", "least_change_taken_as_resolved": "0.65 eV"}, "hole barrier": {"bar": "missed, with an error in a change of substrate of 0.80 eV, against a bar of 0.40 and 1.71 for predicting no change", "least_change_taken_as_resolved": "0.8 eV"}}, "failed": {"a barrier's change between two metals on one substrate": "an error of 0.44 eV, against a bar of 0.40 and 0.38 for predicting no change", "work of separation": "an error in a change of 1.04 J/m², against a bar of 0.45 and 0.54 for predicting no change"}}, "known_limit": "Against measurements of liquid metals on crystals with a gap, this method's works of separation did worse than predicting no change. They are those of ideal, clean faces, and can be many times the measured ones, above all on diamond, SiC and nitrides. Our DFT code often warns that a k-mesh, which is shifted off Γ, lacks the crystal's symmetry. For 107 bulk crystals with that warning, the HSE06 gaps were within 0.1 eV of VASP's. Its effect on the slabs is untested.", "warnings": ["HSE06 can miss a magnet's gap by over 1 eV. It makes those of iron(III)'s and chromium(III)'s oxides too wide, and those of manganese(II)'s compounds too narrow.", "Nothing tests how far the two crystals would react in time, or whether this interface could be grown. Other faces, endings or oxygen contents can give very different values."], "caution": "Some of these results are doubtful; see the notes after them.", "substrate": {"formula": "NiBr2", "space_group": "R-3m", "lattice_lengths_A": [3.643, 3.643, 18.213], "face": "(0001)", "cells_in_the_ending": 1, "outer_planes_before_relaxing": "Br, Ni at 1.4 Å, Br at 2.8 Å", "on_the_relaxed_bare_face": "each element's outermost atom lies at a depth of 0.0 Å for Br and 1.4 Å for Ni", "hse06_gap_eV": 3.28, "r2scan_rvv10_gap_without_spin_orbit_coupling_eV": 1.82, "spin_orbit_coupling_included": true, "bare_ionisation_energy_eV": 7.15, "bare_electron_affinity_eV": 3.87}, "film": {"formula": "YSb", "space_group": "Fm-3m", "lattice_lengths_A": [6.192, 6.192, 6.192], "face": "(100)", "cells_in_the_ending": 1, "outer_planes_before_relaxing": "YSb, YSb at 3.1 Å", "on_the_relaxed_bare_face": "each element's outermost atom lies at a depth of 0.0 Å for Sb and 0.2 Å for Y", "note": "The lattice lengths are the unstrained crystal's, and the bare levels the strained film's.", "bare_work_function_eV": 4.08}, "fit": "3 cells of YSb(100) on 5 of NiBr₂(0001), with [001] along [1-100], in 57.5 Å² and 69 atoms; the film is strained by +1.9% and −1.9% in the plane and +0.3% along its normal", "values": {"electron_barrier_eV": 1.04, "hole_barrier_eV": 2.24, "work_of_separation_J_per_m2": 0.29, "shortest_distance_across_A": 3.84, "interface_dipole_eV": -0.83}, "standard_errors": {}, "definitions": {"electron_barrier_eV": "The substrate's conduction edge less the Fermi level.", "hole_barrier_eV": "The Fermi level less the substrate's valence edge.", "work_of_separation_J_per_m2": "The energy to part the interface into two relaxed slabs, with the film still strained.", "shortest_distance_across_A": "The shortest distance between an atom of the substrate and one of the film.", "interface_dipole_eV": "How far joining raises the film's levels against the substrate's, from where a common vacuum level puts them."}, "search": ["the learned potential PET-MAD, with D3's dispersion, relaxed 32 placings, and has a work of separation of 0.31 J/m² for this one", "NiBr₂ ends, before relaxing and in one cell of its face, in Br, Ni at 1.4 Å, Br at 2.8 Å", "YSb ends, before relaxing and in one cell of its face, in YSb, YSb at 3.1 Å", "the potential has no spin, and was given Mg in place of Ni", "in the search, magnetic NiBr₂ kept its bulk's structure throughout"], "other_endings": [], "bonding": "shortest distance across 3.84 Å (Sb–Br, the film's atom first); contacts within 1.17 times their covalent radii and 0.7 Å of both atoms' shortest: none", "magnetism": ["bulk NiBr₂ is antiferromagnetic, with 1.5 µB on Ni, which came lowest from 4 collinear starts in VASP's r²SCAN before it was relaxed, by 5 meV for each magnetic atom; longer and non-collinear orders weren't tried, and the real crystal's may differ", "in our DFT code's spheres, which differ from VASP's, its magnetic atoms nearest the interface have 1.5 µB on Ni, against 1.5 µB on Ni at the bare face; inside the slab they have 1.5 µB on Ni", "NiBr₂'s cells are counted as magnetic ones, and its slab's moments needn't cancel", "NiBr₂'s spin–orbit shifts are for one arbitrary direction of its spins", "with spins started as in the bulk, the joined cell has 9.8 µB, and its parts 10.0"], "moments_of_the_structures_atoms_bohr_magnetons": [0.17, 1.53, 0.17, -0.17, -1.53, -0.17, 0.16, 1.5, 0.16, 0.17, 1.53, 0.17, -0.17, -1.53, -0.17, 0.17, 1.51, 0.16, 0.17, 1.53, 0.17, -0.17, -1.53, -0.17, 0.17, 1.51, 0.16, 0.17, 1.53, 0.17, -0.17, -1.53, -0.17, 0.16, 1.5, 0.16, 0.17, 1.53, 0.17, -0.17, -1.53, -0.17, 0.17, 1.51, 0.15, 0.0, 0.0, 0.0, 0.0, 0.0, 0.0, 0.0, 0.01, 0.0, 0.0, 0.0, 0.0, 0.0, 0.0, 0.0, 0.01, 0.0, 0.0, 0.0, 0.0, 0.0, 0.0, 0.0, 0.01], "structure": {"cell_A": [[0.0, 6.31, 0.0], [-9.107, -3.155, 0.0], [0.0, 0.0, 43.2]], "symbols": "Br Ni Br Br Ni Br Br Ni Br Br Ni Br Br Ni Br Br Ni Br Br Ni Br Br Ni Br Br Ni Br Br Ni Br Br Ni Br Br Ni Br Br Ni Br Br Ni Br Br Ni Br Y Sb Y Sb Y Sb Y Sb Y Sb Y Sb Y Sb Y Sb Y Sb Y Sb Y Sb Y Sb", "substrate_atoms": 45, "positions_from_the_learned_potential_A": [[-7.29, 0.0, 7.6], [-5.46, 1.05, 9.02], [-7.29, 2.1, 10.44], [-5.46, 1.05, 13.68], [-7.29, 2.1, 15.09], [-7.29, 0.0, 16.51], [-7.29, 2.1, 19.75], [-7.29, 0.0, 21.17], [-5.46, 1.05, 22.58], [-3.64, 0.0, 7.6], [-1.82, 1.05, 9.02], [-3.64, 2.1, 10.44], [-1.82, 1.05, 13.68], [-3.64, 2.1, 15.09], [-3.64, 0.0, 16.51], [-3.64, 2.1, 19.75], [-3.64, 0.0, 21.17], [-1.82, 1.05, 22.58], [-5.46, 3.15, 7.6], [-3.64, 4.21, 9.02], [-5.46, -1.05, 10.44], [-3.64, 4.21, 13.68], [-5.46, -1.05, 15.09], [-5.46, 3.15, 16.51], [-5.46, -1.05, 19.75], [-5.46, 3.15, 21.17], [-3.64, 4.21, 22.58], [-9.11, 3.15, 7.6], [-7.29, -2.1, 9.02], [-9.11, -1.05, 10.44], [-7.29, -2.1, 13.68], [-9.11, -1.05, 15.09], [-9.11, 3.15, 16.51], [-9.11, -1.05, 19.75], [0.0, 0.0, 21.17], [-7.29, -2.1, 22.58], [-1.82, 3.15, 7.6], [-9.11, 1.05, 9.02], [-1.82, 5.26, 10.44], [-9.11, 1.05, 13.68], [-1.82, 5.26, 15.09], [-1.82, 3.15, 16.51], [-1.82, 5.26, 19.75], [-1.82, 3.15, 21.17], [-0.0, 4.21, 22.58], [-3.56, -0.71, 35.34], [-3.56, 2.44, 35.6], [-3.56, 2.44, 32.44], [-3.56, -0.71, 32.35], [-3.55, -0.7, 29.26], [-3.55, 2.46, 29.36], [-3.56, 2.46, 26.34], [-3.56, -0.68, 26.16], [-0.52, 2.44, 35.34], [-0.52, 5.6, 35.6], [-0.52, 5.6, 32.44], [-0.52, 2.44, 32.35], [-0.52, 2.44, 29.25], [-0.52, 5.6, 29.36], [-0.52, 5.59, 26.33], [-0.52, 2.44, 26.14], [-6.6, 2.44, 35.34], [-6.59, -0.71, 35.6], [-6.59, -0.71, 32.44], [-6.59, 2.44, 32.35], [-6.59, 2.44, 29.25], [-6.59, -0.71, 29.36], [-6.59, -0.71, 26.34], [-6.59, 2.44, 26.14]], "relaxed_positions_A": [[-7.29, 0.0, 7.6], [-5.46, 1.05, 9.02], [-7.29, 2.1, 10.44], [-5.46, 1.05, 13.68], [-7.29, 2.1, 15.09], [-7.29, 0.0, 16.51], [-7.29, 2.11, 19.76], [-7.28, 0.0, 21.16], [-5.45, 1.04, 22.59], [-3.64, 0.0, 7.6], [-1.82, 1.05, 9.02], [-3.64, 2.1, 10.44], [-1.82, 1.05, 13.68], [-3.64, 2.1, 15.09], [-3.64, 0.0, 16.51], [-3.64, 2.1, 19.75], [-3.64, -0.0, 21.16], [-1.83, 1.04, 22.59], [-5.46, 3.15, 7.6], [-3.64, 4.21, 9.02], [-5.46, -1.05, 10.44], [-3.64, 4.21, 13.68], [-5.46, -1.05, 15.09], [-5.46, 3.15, 16.51], [-5.46, -1.05, 19.75], [-5.46, 3.15, 21.16], [-3.64, 4.17, 22.59], [-9.11, 3.15, 7.6], [-7.29, -2.1, 9.02], [-9.11, -1.05, 10.44], [-7.29, -2.1, 13.68], [-9.11, -1.05, 15.09], [-9.11, 3.15, 16.51], [-9.11, -1.05, 19.76], [-0.0, 0.01, 21.16], [-7.28, -2.08, 22.61], [-1.82, 3.15, 7.6], [-9.11, 1.05, 9.02], [-1.82, 5.26, 10.44], [-9.11, 1.05, 13.68], [-1.82, 5.26, 15.09], [-1.82, 3.15, 16.51], [-1.82, 5.26, 19.75], [-1.82, 3.15, 21.16], [-0.01, 4.24, 22.61], [-3.56, -0.71, 35.35], [-3.56, 2.45, 35.6], [-3.56, 2.45, 32.44], [-3.55, -0.71, 32.36], [-3.56, -0.7, 29.27], [-3.56, 2.45, 29.35], [-3.56, 2.46, 26.31], [-3.56, -0.69, 26.15], [-0.52, 2.45, 35.35], [-0.52, 5.6, 35.6], [-0.52, 5.6, 32.44], [-0.52, 2.45, 32.36], [-0.52, 2.44, 29.27], [-0.52, 5.6, 29.34], [-0.52, 5.59, 26.3], [-0.52, 2.44, 26.15], [-6.59, 2.45, 35.35], [-6.59, -0.71, 35.6], [-6.59, -0.71, 32.44], [-6.59, 2.45, 32.36], [-6.59, 2.45, 29.27], [-6.59, -0.71, 29.35], [-6.59, -0.72, 26.31], [-6.59, 2.44, 26.15]], "largest_force_eV_per_A": 0.047}, "notes_on_the_results": {"warnings": ["YSb has few states at its Fermi level, which its faces, strain or doping can therefore move, and it's calculated without spin–orbit coupling."]}, "run_times": ["structure search with the learned potential PET-MAD and D3 (69 atoms): 65 s on 16 vCPUs (AMD EPYC).", "r²SCAN+rVV10 potentials and edges of a bulk crystal in our DFT code (6 atoms): 11 s on 16 vCPUs (Intel Xeon).", "HSE06 band edges of a bulk crystal in our DFT code (6 atoms): 20 s on 16 vCPUs (Intel Xeon).", "r²SCAN+rVV10 relaxation of a slab in our DFT code, 3 runs (24 to 69 atoms): 25 to 566 s each on 16 vCPUs (Intel Xeon).", "r²SCAN+rVV10 single point of a slab in our DFT code (69 atoms): 329 s on 60 vCPUs (AMD EPYC).", "r²SCAN+rVV10 single point of a slab in our DFT code, 2 runs (24 to 45 atoms): 67 to 304 s each on 16 vCPUs (Intel Xeon)."]}